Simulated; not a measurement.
{"property": "local vibrational modes of a defect", "host": "polar orthorhombic HfO₂", "formula": "HfO2", "defect": "Ta on a site of Hf paired with an interstitial H", "symbol": "Ta_Hf–H_i", "charge": "0", "space_group_of_the_host": "Pca2_1", "series": ["Local modes of an interstitial H paired with another defect, in polar orthorhombic HfO₂", "Local modes of Ta_Hf–H_i in polar orthorhombic HfO₂, by charge", "Local modes of Ta_Hf–H_i(0) across hosts"], "method": "Every value is calculated by DFT, and not measured, in the plane-wave PAW program VASP 6.6.1, and is in the meta-GGA r²SCAN unless it's under another method's name. The cell has 96 sites, on the lattice of r²SCAN in our DFT code, with one mean-value k-point, a cutoff of 500 eV and the PAW files H_GW, Hf_sv_GW, O_GW_new and Ta_sv_GW. Each run began with a rough one in PBEsol. The form and spin that it starts from were the lowest at this charge in HSE06, in a search of many sites, shapes and spins in our DFT code, on an earlier build, in which this charge is stable for some Fermi levels. That leaves out states whose carrier spreads into the host's bands. Such a search misses a lower form in about 4% of cases. r²SCAN relaxed that start, and moved the light atom (H#1) by ±0.02 Å along three axes. The other force constants began as the perfect supercell's in r²SCAN, with guessed springs for new bonds. Those that a local mode needs were then calculated, by further moves along it, until at least 95% of it lay along calculated moves. That analysis is by our own code. To compare methods, the screened hybrid HSE06 and the GGAs PBEsol and RPBE were each set to relax the defect in that cell, and to move it there along the highest of those modes, up to three (only the highest of a degenerate set), allowing for a small change in their shape. All keep that one lattice. Each method's own would change its values. There is no dispersion term, spin–orbit coupling, temperature or zero-point expansion of the lattice.", "lab_check": "For modes of H, r²SCAN passed a check against 43 measured lines, mostly stretches, in Si, Ge, III–V and II–VI compounds and oxides. Taking the anharmonic fundamental where one is given, it was 3.3% off on average and 12% at worst, and its changes between defects in one host were 15% off, with the right sign in all 61 that were over 3%. Ten of those stretches have only a harmonic value, which was 5% too high on average. With the same anharmonic shifts, HSE06 was about 4% off (mostly too high), PBEsol 6% (mostly too low) and RPBE 3%. Over both H and heavier atoms, 45 isotope shifts were 4.6% off. Most of the measured lines were read in abstracts, reviews and tables, and no mode in a gap of the host's bands was among them.", "known_error": "In 95 defects in oxides, nitrides and other crystals with wide gaps, a cell of about twice this size changed local modes by 0.5% on average and 2.6% at most, but for one that relaxed otherwise. A 2×2×2 k-mesh changed those of about 120 defects by 0.2% on average and 3% at most. Harder PAW files at 950 eV changed 115 defects' modes by 0.5% on average and 7% at most. Moving every atom changed three defects' by at most 0.2%. A mode near a band's edge can count as local in one cell and not in another, and one can be missed if it's weakly localised, above all in a gap, or if it lies mostly on a displaced neighbour. Under 1,000 cm⁻¹ HSE06's values, which come from its forces, are now and then rough. ", "definitions": "A local mode here lies outside the perfect crystal's phonon bands (over 1% above their top, or in a gap and 2.5% clear of them), and has at least 30% of its kinetic energy on the light atoms and their neighbours. The defect's other atoms may have modes of their own, which are given apart, and only where they were calculated and lie over 2% above the bands. The point group is that of the atoms within about 3 Å of the defect, to 0.05 Å. Modes that it makes degenerate are given as one, at their mean, since the cell's shape and its k-points can split them, and can lower the point group too. Wavenumbers are harmonic unless they're called anharmonic, and are for each element's commonest isotope. Whether a mode shows in infrared absorption or Raman scattering isn't calculated. A light atom's force constants and own wavenumbers are with every other atom held, along its three principal axes, and aren't lines of a spectrum. Its quartiles are those of the wavenumbers among which its kinetic energy along that axis is shared once all atoms move. Inside the host's bands these are rough, since they rest mostly on the perfect crystal's force constants, and are no sharp lines. A small v is a vacancy.", "structure_in_r²SCAN": {"shape": "One Ta lies on a 7-fold site of Hf, with 1 H at 1.77 Å and 7 O at 1.99 to 2.21 Å. One H lies between the sites, with 1 Ta at 1.77 Å, 5 O at 2.04 to 2.21 Å and 1 Hf at 2.14 Å. Those two atoms are 1.77 Å apart.", "point_group": "C1", "atoms_Å": {"H#1": "0.000 0.000 0.000", "Ta#2": "-0.108 -0.198 1.751", "O#3": "0.523 1.062 -1.666", "O#4": "0.971 -1.719 0.690", "Hf#5": "2.046 -0.141 -0.619", "O#6": "-1.728 -1.168 0.627", "O#7": "-0.989 1.508 1.244", "O#8": "1.646 0.759 1.257"}, "largest_force_left_eV/Å": 0.008}, "electrons_in_r²SCAN": {"net_spin_μB": 0, "least_gap_within_one_spin_at_the_k_point_eV": 3.5, "energies_of_other_net_spins_above_it_unrelaxed_eV": {"2 μB": 3.48}}, "top_of_the_host's_phonon_bands_in_r²SCAN": "786 cm⁻¹, from the force constants of a perfect cell of 144 sites. Those lack the long-range field of the longest longitudinal optical waves, which may lie higher, or in a gap. Without that field a gap among the optical bands can also close, and a mode in it then isn't listed.", "local_modes": [{"r²SCAN_wavenumber_cm⁻¹": 1839, "degeneracy": 1, "lies": "134% above the host's phonon bands", "motion": "It mainly stretches Ta#2–H#1.", "shares_of_its_kinetic_energy": {"H#1": 0.99}, "moves_for_a_longest_of_1": {"H#1": "0.03 0.29 -0.96"}, "changes_of_bonds_with_those_moves": {"H#1–Ta#2": 0.99, "H#1–O#3": -0.96, "H#1–O#4": 0.54, "H#1–Hf#5": -0.29, "H#1–O#6": 0.46, "H#1–O#7": 0.36, "H#1–O#8": 0.42}, "isotopes_in_r²SCAN": [{"change": "D in place of H at H#1", "wavenumber_cm⁻¹": 1308, "shift_cm⁻¹": -530.3, "ratio_of_H's_to_D's": 1.405}], "by_method_cm⁻¹": {"r²SCAN": 1839, "HSE06": 1839, "PBEsol": 1726, "RPBE": 1789}, "methods'_range_as_%_of_their_mean": 6.3}, {"r²SCAN_wavenumber_cm⁻¹": 1291, "degeneracy": 1, "lies": "64% above the host's phonon bands", "shares_of_its_kinetic_energy": {"H#1": 0.94, "O#4": 0.03}, "moves_for_a_longest_of_1": {"H#1": "-0.83 0.54 0.13"}, "changes_of_bonds_with_those_moves": {"H#1–Ta#2": -0.12, "H#1–O#4": 0.83, "H#1–Hf#5": 0.87, "H#1–O#6": -0.42, "H#1–O#7": -0.86, "H#1–O#8": 0.36}, "isotopes_in_r²SCAN": [{"change": "D in place of H at H#1", "wavenumber_cm⁻¹": 946, "shift_cm⁻¹": -344.6, "ratio_of_H's_to_D's": 1.364}], "by_method_cm⁻¹": {"r²SCAN": 1291, "HSE06": 1295, "PBEsol": 1245, "RPBE": 1269}, "methods'_range_as_%_of_their_mean": 3.9}, {"r²SCAN_wavenumber_cm⁻¹": 1216, "degeneracy": 1, "lies": "55% above the host's phonon bands", "shares_of_its_kinetic_energy": {"H#1": 0.94, "O#8": 0.02}, "moves_for_a_longest_of_1": {"H#1": "-0.57 -0.78 -0.26"}, "changes_of_bonds_with_those_moves": {"H#1–Ta#2": 0.14, "H#1–O#3": 0.35, "H#1–O#4": -0.32, "H#1–Hf#5": 0.42, "H#1–O#6": -0.83, "H#1–O#7": 0.44, "H#1–O#8": 0.88}, "isotopes_in_r²SCAN": [{"change": "D in place of H at H#1", "wavenumber_cm⁻¹": 893, "shift_cm⁻¹": -323.3, "ratio_of_H's_to_D's": 1.362}], "by_method_cm⁻¹": {"r²SCAN": 1216, "HSE06": 1218, "PBEsol": 1141, "RPBE": 1171}, "methods'_range_as_%_of_their_mean": 6.5}], "light_atoms_in_r²SCAN": [{"atom": "H#1", "neighbours_Å": {"Ta#2": 1.765, "O#3": 2.044, "O#4": 2.091, "Hf#5": 2.142, "O#6": 2.178, "O#7": 2.191, "O#8": 2.206}, "principal_axes": [{"axis": "-0.03 -0.30 0.95", "force_constant_eV/Å²": 12.4, "own_wavenumber_cm⁻¹": 1829, "quartiles_cm⁻¹": [1840, 1840, 1840]}, {"axis": "0.87 -0.49 -0.12", "force_constant_eV/Å²": 5.85, "own_wavenumber_cm⁻¹": 1256, "quartiles_cm⁻¹": [1290, 1290, 1290]}, {"axis": "0.50 0.82 0.27", "force_constant_eV/Å²": 5.2, "own_wavenumber_cm⁻¹": 1185, "quartiles_cm⁻¹": [1220, 1220, 1220]}], "harmonic_zero_point_energy_saved_by_D_meV": 77}], "bonds_by_method_Å": {"H#1–Ta#2": {"r²SCAN": 1.765, "HSE06": 1.761, "PBEsol": 1.796, "RPBE": 1.782}}, "host_crystal": {"primitive_cell_Å": ["0.0000 5.0301 0.0000", "0.0000 0.0000 5.0588", "5.2461 0.0000 0.0000"], "supercell_matrices": {"96 sites": [[0, 0, 2], [1, 2, 0], [-2, 0, 1]]}}, "run_times": ["r²SCAN relaxation, force constants and local modes, in VASP, in the small cell (97 atoms): 3,418 s on 16 vCPUs (AMD EPYC).", "HSE06 relaxation and displacements, in VASP, in the small cell (97 atoms): 6,288 s on 32 vCPUs (Intel Xeon).", "PBEsol relaxation and displacements, in VASP, in the small cell (97 atoms): 783 s on 16 vCPUs (Intel Xeon).", "RPBE relaxation and displacements, in VASP, in the small cell (97 atoms): 953 s on 16 vCPUs (AMD EPYC).", "r²SCAN single point at another spin, in VASP, in the small cell (97 atoms): 277 s on 32 vCPUs (AMD EPYC)."]}